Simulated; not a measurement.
{"material": "amorphous Si₅₁Y₃₅Al₁₄ oxide", "family": "silicate, aluminate and oxynitride glasses", "design": {"Al": 14, "Mg": 0, "Sr": 0, "La": 0, "Y": 35, "Sc": 0, "Ta": 0, "Ti": 0, "nitrogen": 0}, "nominal_atomic_percent": {"Si": 18.51, "Y": 12.7, "Al": 5.08, "O": 63.7}, "method": "One small cell of this glass, which a learned potential quenched from the melt. r²SCAN in the DFT code relaxed the atoms without spin, in a cell whose volume the potential had set, and HSE06 was run on the result. A gap lies between a cell's highest filled and lowest empty levels at Γ, so tail and defect states count. The formation energy is from the elements' crystals and O₂ and N₂ molecules, with no correction. The quench is many orders of magnitude faster than any real melt's, and the glass has no hydrogen or pores, so a deposited film may be denser or lighter. This composition may crystallise or unmix when it is really melted.", "check_against_measurements": "None of these values has been checked against measurements.", "atoms_in_the_cell": {"Al": 4, "O": 51, "Si": 15, "Y": 10}, "shows_crystalline_order": false, "formation_energy_ev_per_atom": -3.249, "r2scan_gap_ev": 4.618, "hse06_gap_ev": 5.688, "relaxation": {"converged": true, "steps": 7, "energy_change_ev": -0.115, "largest_force_left_ev_per_angstrom": 0.037}, "structure_from_the_learned_potential": {"cubic_cell_side_angstrom": 10.281, "positions_angstrom": {"Al": [[6.938, 1.267, 8.315], [7.442, 9.575, 0.484], [3.62, 1.635, 8.988], [5.317, 7.355, 7.077]], "O": [[6.75, 6.154, 7.824], [0.078, 1.152, 6.258], [7.744, 6.031, 5.434], [8.668, 2.36, 1.393], [8.206, 4.899, 10.071], [1.433, 8.28, 7.39], [8.327, 8.054, 0.345], [3.748, 0.034, 9.691], [6.726, 8.435, 6.82], [3.773, 0.246, 5.284], [7.835, 10.243, 2.008], [1.278, 5.74, 7.406], [5.449, 4.429, 9.787], [5.246, 1.782, 8.352], [0.47, 7.123, 5.11], [8.692, 9.558, 5.283], [3.1, 5.413, 0.373], [3.662, 2.695, 0.471], [5.872, 8.865, 0.257], [9.603, 7.48, 2.545], [5.416, 5.425, 4.258], [2.919, 5.453, 4.37], [7.037, 0.799, 6.648], [4.506, 5.729, 6.721], [3.7, 1.314, 2.818], [3.308, 8.142, 0.663], [4.308, 8.052, 5.809], [5.822, 6.004, 1.538], [6.684, 3.584, 5.537], [7.892, 0.397, 9.494], [3.315, 3.697, 8.535], [1.843, 7.513, 2.859], [2.2, 1.422, 7.978], [1.551, 1.459, 1.359], [2.492, 3.659, 2.64], [10.111, 3.088, 9.084], [6.107, 9.802, 4.638], [0.551, 5.26, 3.299], [4.111, 3.436, 5.651], [4.516, 7.763, 8.691], [1.311, 3.453, 5.136], [0.257, 9.45, 0.941], [6.543, 2.131, 2.822], [8.975, 1.461, 3.893], [0.863, 10.081, 4.249], [4.116, 8.714, 3.258], [9.286, 7.234, 7.245], [7.518, 2.915, 8.518], [0.448, 6.963, 0.083], [8.922, 4.731, 7.454], [7.761, 4.623, 3.232]], "Si": [[4.553, 9.186, 4.72], [9.854, 7.953, 0.976], [0.564, 7.054, 6.726], [2.837, 2.276, 1.886], [1.717, 4.351, 3.908], [9.781, 0.463, 4.902], [8.168, 6.113, 6.974], [3.865, 4.184, 9.994], [8.011, 1.443, 2.588], [7.199, 9.656, 5.905], [0.503, 6.878, 3.492], [6.991, 4.862, 4.578], [4.361, 8.879, 9.947], [8.732, 3.933, 8.879], [4.192, 5.02, 5.294]], "Y": [[3.91, 6.646, 2.355], [1.248, 3.338, 7.258], [1.901, 10.212, 6.429], [10.017, 1.239, 0.125], [6.673, 6.646, 10.03], [2.138, 9.668, 2.409], [5.607, 3.854, 7.555], [6.955, 3.983, 1.448], [2.165, 6.874, 9.22], [5.23, 1.834, 4.551]]}}, "structure_relaxed_by_dft": {"cubic_cell_side_angstrom": 10.281, "positions_angstrom": {"Al": [[6.961, 1.274, 8.32], [7.419, 9.592, 0.511], [3.621, 1.638, 8.908], [5.327, 7.338, 7.07]], "O": [[6.769, 6.112, 7.814], [0.067, 1.179, 6.288], [7.737, 6.031, 5.422], [8.682, 2.372, 1.429], [8.216, 4.927, 10.058], [1.426, 8.255, 7.415], [8.324, 8.08, 0.372], [3.737, 10.276, 9.536], [6.721, 8.456, 6.878], [3.77, 0.211, 5.267], [7.827, 10.265, 2.025], [1.275, 5.707, 7.393], [5.446, 4.453, 9.764], [5.257, 1.778, 8.317], [0.498, 7.14, 5.114], [8.721, 9.552, 5.342], [3.099, 5.395, 0.38], [3.715, 2.699, 0.499], [5.857, 8.887, 0.221], [9.593, 7.503, 2.589], [5.403, 5.39, 4.211], [2.908, 5.453, 4.367], [7.054, 0.81, 6.649], [4.531, 5.706, 6.694], [3.701, 1.324, 2.828], [3.298, 8.157, 0.631], [4.338, 8.024, 5.782], [5.82, 6.006, 1.511], [6.679, 3.59, 5.535], [7.902, 0.416, 9.526], [3.313, 3.648, 8.546], [1.849, 7.546, 2.871], [2.188, 1.436, 7.918], [1.586, 1.453, 1.334], [2.481, 3.666, 2.625], [10.081, 3.065, 9.092], [6.133, 9.787, 4.664], [0.548, 5.285, 3.287], [4.097, 3.433, 5.642], [4.527, 7.709, 8.691], [1.276, 3.436, 5.086], [0.25, 9.463, 0.997], [6.538, 2.172, 2.836], [8.937, 1.462, 3.93], [0.853, 10.117, 4.284], [4.154, 8.732, 3.233], [9.301, 7.198, 7.244], [7.494, 2.932, 8.552], [0.421, 6.967, 0.135], [8.935, 4.693, 7.436], [7.778, 4.651, 3.227]], "Si": [[4.582, 9.174, 4.715], [9.837, 7.973, 1.026], [0.577, 7.035, 6.728], [2.853, 2.283, 1.882], [1.709, 4.357, 3.893], [9.764, 0.486, 4.934], [8.181, 6.082, 6.964], [3.87, 4.178, 9.99], [7.994, 1.464, 2.613], [7.218, 9.65, 5.936], [0.514, 6.896, 3.497], [6.99, 4.856, 4.567], [4.354, 8.865, 9.898], [8.723, 3.936, 8.88], [4.191, 5.008, 5.269]], "Y": [[3.93, 6.667, 2.351], [1.157, 3.298, 7.203], [1.902, 10.174, 6.418], [10.005, 1.238, 0.162], [6.672, 6.676, 10.012], [2.136, 9.7, 2.451], [5.597, 3.864, 7.559], [6.986, 4.004, 1.443], [2.112, 6.849, 9.261], [5.248, 1.827, 4.587]]}}, "run_times": ["a learned potential's quench at 7 K/ps in LAMMPS, 4 melts to a run, 4 runs (397 to 402 atoms): 2,849 to 4,472 s each on 4 vCPUs (AMD EPYC, Intel Xeon).", "a learned potential's quench of 6 small cells in LAMMPS (80 atoms): 160 s on 4 vCPUs (Intel Xeon).", "r²SCAN relaxation, 6 runs (77 to 80 atoms): 23 to 63 s each on 16 vCPUs (AMD EPYC, Intel Xeon).", "r²SCAN single point, 6 runs (77 to 80 atoms): 6 to 10 s each on 16 vCPUs (AMD EPYC, Intel Xeon).", "HSE06 single point, 6 runs (77 to 80 atoms): 12 to 24 s each on 16 vCPUs (AMD EPYC, Intel Xeon)."]}